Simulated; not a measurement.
{"material": "I4₁/amd LuPO₄(100) on P4₂/mnm MgF₂(110)", "family": "junctions of semiconductors and insulators", "design": {"substrate": "MgF2", "film": "LuPO4", "fit": 1}, "method": "One abrupt interface between two stoichiometric slabs in vacuum, at 0 K, with the film strained to the substrate. Indices are on the axes of each space group's standard setting. Each crystal was relaxed beforehand in r²SCAN+rVV10 in VASP. The learned potential PET-MAD ranked its faces and endings, and with D3 chose the arrangement, and but for magnetic metals and some other magnets set the film's thinning and inner displacements and each slab's far face, which DFT holds as they are. r²SCAN+rVV10 in our DFT code (PAW, 480 eV, dipole correction) relaxed up to 6 Å on each side of the interface, and the same atoms of each slab alone, for up to three pairs of endings. The values are those of the pair with the highest work of separation less the cost of its two cuts, which is the potential's less what the bare slabs gain in DFT. Band edges are those of the unstrained bulk crystals in HSE06, plus any spin–orbit shift from r²SCAN in VASP, lined up by the atoms' potentials in each slab's middle, and followed to the interface along any field there.", "check_against_measurements": {"summary": "The valence offsets were compared with published measurements on 103 pairs, whatever face was measured, and the conduction offsets on 40, many of them derived from measured gaps. They were 0.91 and 0.93 eV off (root mean square). Half of the valence offsets were within 0.38 eV, but 19 missed by over 1 eV, and the worst by 3.9 eV. Sorted afterwards, those with a face that is said to be made neutral by a partly filled plane, or with a warning of a field, did no better than predicting no change, and those with a gap of over 6 eV were about 1.2 eV off. The work and the dipole are unchecked. About a fifth of the library was added after this comparison: most of its magnets, ordered alloys and semimetals, every crystal of over 24 atoms, and those with Pr, Nd or a noble gas.", "properties": {"valence offset": {"bar": "missed, with a mean error in a change of 0.92 eV, against a bar of 0.35 and 1.76 for predicting no change", "least_change_taken_as_resolved": "0.95 eV"}, "conduction offset": {"bar": "missed, with a mean error in a change of 0.70 eV, against a bar of 0.35 and 1.42 for predicting no change", "least_change_taken_as_resolved": "0.95 eV"}}}, "known_limit": "Where our DFT code holds a lanthanide's 4f shell in the core, it uses pslibrary's PAW files with an added f projector. That projector was set by agreement with VASP, so a repeat in VASP isn't wholly independent.", "warnings": ["The 4f electrons of Lu are held in the core, as for a trivalent atom, by pslibrary's PAW files with an added f projector that was set by agreement with VASP.", "Nothing tests how far the two crystals would react in time, or whether this interface could be grown. Other faces, endings or oxygen contents can give very different values."], "substrate": {"formula": "MgF2", "space_group": "P4_2/mnm", "lattice_lengths_A": [4.586, 4.586, 3.027], "face": "(110)", "cells_in_the_ending": 1, "outer_planes_before_relaxing": "F, Mg₂F₂ at 1.3 Å, F at 2.6 Å", "on_the_relaxed_bare_face": "each element's outermost atom lies at a depth of 0.0 Å for F and 1.1 Å for Mg", "hse06_gap_eV": 9.63, "r2scan_rvv10_gap_without_spin_orbit_coupling_eV": 8.14, "spin_orbit_coupling_included": false, "bare_ionisation_energy_eV": 11.38, "bare_electron_affinity_eV": 1.75}, "film": {"formula": "LuPO4", "space_group": "I4_1/amd", "lattice_lengths_A": [6.708, 6.708, 5.913], "face": "(100)", "cells_in_the_ending": 1, "outer_planes_before_relaxing": "O₂, Lu₂P₂O₄ at 1.2 Å, O₂ at 2.4 Å", "on_the_relaxed_bare_face": "each element's outermost atom lies at a depth of 0.0 Å for O, 1.1 Å for P and 1.2 Å for Lu", "note": "The lattice lengths are the unstrained crystal's, and the bare levels the strained film's.", "hse06_gap_eV": 8.29, "r2scan_rvv10_gap_without_spin_orbit_coupling_eV": 7.06, "spin_orbit_coupling_included": true, "bare_ionisation_energy_eV": 8.94, "bare_electron_affinity_eV": 0.65}, "fit": "1 cell of LuPO₄(100) on 2 of MgF₂(110), with [001] along [001], in 39.3 Å² and 144 atoms; the film is strained by +2.4% and −3.3% in the plane and +0.0% along its normal", "values": {"valence_offset_eV": 1.47, "conduction_offset_eV": 0.13, "work_of_separation_J_per_m2": 0.66, "shortest_distance_across_A": 2.18, "interface_dipole_eV": -0.97, "alignment": "between types I and II, as the two conduction edges are nearly level"}, "standard_errors": {}, "definitions": {"valence_offset_eV": "The film's valence edge less the substrate's.", "conduction_offset_eV": "The film's conduction edge less the substrate's.", "work_of_separation_J_per_m2": "The energy to part the interface into two relaxed slabs, with the film still strained.", "shortest_distance_across_A": "The shortest distance between an atom of the substrate and one of the film.", "interface_dipole_eV": "How far joining raises the film's levels against the substrate's, from where a common vacuum level puts them."}, "search": ["the learned potential PET-MAD, with D3's dispersion, relaxed 32 placings, and has a work of separation of 0.63 J/m² for this one", "MgF₂ ends, before relaxing and in one cell of its face, in F, Mg₂F₂ at 1.3 Å, F at 2.6 Å", "LuPO₄ ends, before relaxing and in one cell of its face, in O₂, Lu₂P₂O₄ at 1.2 Å, O₂ at 2.4 Å"], "other_endings": [], "bonding": "shortest distance across 2.18 Å (Lu–F, the film's atom first); contacts within 1.17 times their covalent radii and 0.7 Å of both atoms' shortest: Lu–F 2.5 per nm² at 2.18 Å, O–Mg 5.1 per nm² at 2.19–2.28 Å", "structure": {"cell_A": [[6.053, 0.0, 0.0], [0.0, 6.486, 0.0], [0.0, 0.0, 53.76]], "symbols": "F Mg Mg F F F F Mg Mg F F F F Mg Mg F F F F Mg Mg F F F F Mg Mg F F F F Mg Mg F F F F Mg Mg F F F F Mg Mg F F F F Mg Mg F F F F Mg Mg F F F F Mg Mg F F F F Mg Mg F F F O O Lu Lu P P O O O O O O O O Lu Lu P P O O O O O O O O Lu Lu P P O O O O O O O O Lu Lu P P O O O O O O O O Lu Lu P P O O O O O O O O Lu Lu P P O O O O O O", "substrate_atoms": 72, "positions_from_the_learned_potential_A": [[6.05, 0.01, 7.28], [0.0, 3.24, 8.69], [1.51, 0.0, 8.43], [1.52, 2.02, 8.48], [1.52, 4.47, 8.47], [6.05, 6.48, 9.84], [6.05, 3.25, 10.59], [0.0, 0.0, 11.81], [1.51, 3.24, 11.89], [1.51, 5.2, 11.85], [1.51, 1.29, 11.84], [0.0, 3.24, 13.14], [0.0, 0.0, 13.82], [0.0, 3.24, 15.1], [1.51, 0.0, 15.1], [1.51, 1.96, 15.1], [1.51, 4.52, 15.1], [0.0, 0.0, 16.38], [0.0, 3.24, 17.07], [0.0, 0.0, 18.35], [1.51, 3.24, 18.35], [1.51, 5.21, 18.35], [1.51, 1.28, 18.35], [0.0, 3.24, 19.63], [0.0, 0.0, 20.31], [6.05, 3.26, 21.61], [1.49, 0.01, 21.6], [1.5, 1.98, 21.58], [1.53, 4.53, 21.67], [6.03, 0.01, 22.95], [6.03, 3.14, 23.57], [6.0, 6.25, 25.06], [1.52, 3.34, 24.77], [1.72, 5.36, 24.61], [1.43, 1.29, 25.2], [0.15, 4.17, 25.78], [3.02, 0.01, 7.28], [3.03, 3.24, 8.69], [4.54, 0.0, 8.43], [4.54, 2.02, 8.48], [4.54, 4.47, 8.47], [3.02, 6.48, 9.84], [3.03, 3.25, 10.59], [3.03, 0.0, 11.81], [4.54, 3.24, 11.89], [4.54, 5.2, 11.85], [4.54, 1.29, 11.84], [3.03, 3.24, 13.14], [3.03, 0.0, 13.82], [3.03, 3.24, 15.1], [4.54, 0.0, 15.1], [4.54, 1.96, 15.1], [4.54, 4.52, 15.1], [3.03, 0.0, 16.38], [3.03, 3.24, 17.07], [3.03, 0.0, 18.35], [4.54, 3.24, 18.35], [4.54, 5.21, 18.35], [4.54, 1.28, 18.35], [3.03, 3.24, 19.63], [3.03, 0.0, 20.31], [3.04, 3.23, 21.62], [4.56, 0.02, 21.58], [4.56, 1.98, 21.53], [4.53, 4.54, 21.64], [3.04, 0.2, 22.78], [3.08, 3.08, 23.63], [3.02, 0.25, 24.64], [4.59, 3.3, 25.12], [4.28, 5.28, 24.83], [4.58, 1.3, 25.05], [2.85, 3.26, 26.23], [2.03, 6.19, 46.48], [2.57, 2.95, 46.48], [4.5, 2.94, 45.22], [0.1, 6.19, 45.22], [3.04, 6.19, 45.37], [1.55, 2.94, 45.37], [4.08, 0.85, 45.39], [0.51, 1.79, 45.39], [4.08, 5.03, 45.38], [0.51, 4.1, 45.38], [2.43, 2.94, 44.08], [2.16, 6.19, 44.08], [5.09, 2.94, 43.1], [5.56, 6.19, 43.1], [1.59, 6.19, 41.93], [3.01, 2.95, 41.93], [6.05, 2.94, 41.91], [4.6, 6.19, 41.9], [0.98, 4.12, 41.91], [3.61, 5.01, 41.91], [0.98, 1.77, 41.9], [3.62, 0.87, 41.9], [5.55, 6.18, 40.7], [5.1, 2.95, 40.7], [2.08, 6.19, 39.74], [2.52, 2.94, 39.74], [4.58, 2.94, 38.55], [0.01, 6.19, 38.55], [3.04, 6.19, 38.54], [1.56, 2.94, 38.55], [4.03, 0.87, 38.54], [0.56, 1.78, 38.55], [4.03, 5.02, 38.54], [0.57, 4.11, 38.54], [2.52, 2.94, 37.35], [2.08, 6.19, 37.35], [5.1, 2.95, 36.39], [5.55, 6.19, 36.39], [1.56, 6.19, 35.19], [3.04, 2.94, 35.19], [0.01, 2.94, 35.19], [4.59, 6.19, 35.19], [1.0, 4.11, 35.19], [3.59, 5.02, 35.19], [1.0, 1.78, 35.19], [3.59, 0.87, 35.19], [5.55, 6.18, 34.0], [5.1, 2.95, 34.0], [2.08, 6.19, 33.04], [2.52, 2.94, 33.04], [4.6, 2.95, 31.83], [6.04, 6.19, 31.82], [3.03, 6.18, 31.84], [1.58, 2.95, 31.82], [4.01, 0.87, 31.83], [0.59, 1.77, 31.83], [4.02, 5.02, 31.84], [0.58, 4.12, 31.84], [2.53, 2.96, 30.63], [2.08, 6.17, 30.64], [5.16, 2.93, 29.7], [5.49, 6.2, 29.61], [1.53, 6.15, 28.54], [3.11, 2.93, 28.41], [0.03, 2.89, 28.46], [4.61, 6.2, 28.34], [1.01, 4.09, 28.43], [3.62, 5.01, 28.31], [1.08, 1.76, 28.48], [3.53, 0.82, 28.32], [5.63, 6.27, 27.21], [5.09, 2.75, 27.34]], "relaxed_positions_A": [[6.05, 0.01, 7.28], [0.0, 3.24, 8.69], [1.51, 0.0, 8.43], [1.52, 2.02, 8.48], [1.52, 4.47, 8.47], [6.05, 6.48, 9.84], [6.05, 3.25, 10.59], [0.0, 0.0, 11.81], [1.51, 3.24, 11.89], [1.51, 5.2, 11.85], [1.51, 1.29, 11.84], [0.0, 3.24, 13.14], [0.0, 0.0, 13.82], [0.0, 3.24, 15.1], [1.51, 0.0, 15.1], [1.51, 1.96, 15.1], [1.51, 4.52, 15.1], [0.0, 0.0, 16.38], [0.0, 3.24, 17.07], [0.0, 0.0, 18.35], [1.51, 3.24, 18.35], [1.51, 5.21, 18.35], [1.51, 1.28, 18.35], [0.0, 3.24, 19.63], [0.0, 0.0, 20.31], [6.05, 3.26, 21.62], [1.49, 0.01, 21.6], [1.5, 1.98, 21.58], [1.53, 4.53, 21.68], [6.02, 0.01, 22.96], [6.03, 3.14, 23.58], [6.0, 6.24, 25.06], [1.53, 3.35, 24.77], [1.73, 5.37, 24.61], [1.43, 1.28, 25.21], [0.17, 4.18, 25.78], [3.02, 0.01, 7.28], [3.03, 3.24, 8.69], [4.54, 0.0, 8.43], [4.54, 2.02, 8.48], [4.54, 4.47, 8.47], [3.02, 6.48, 9.84], [3.03, 3.25, 10.59], [3.03, 0.0, 11.81], [4.54, 3.24, 11.89], [4.54, 5.2, 11.85], [4.54, 1.29, 11.84], [3.03, 3.24, 13.14], [3.03, 0.0, 13.82], [3.03, 3.24, 15.1], [4.54, 0.0, 15.1], [4.54, 1.96, 15.1], [4.54, 4.52, 15.1], [3.03, 0.0, 16.38], [3.03, 3.24, 17.07], [3.03, 0.0, 18.35], [4.54, 3.24, 18.35], [4.54, 5.21, 18.35], [4.54, 1.28, 18.35], [3.03, 3.24, 19.63], [3.03, 0.0, 20.31], [3.04, 3.22, 21.63], [4.56, 0.02, 21.58], [4.56, 1.98, 21.53], [4.53, 4.54, 21.64], [3.04, 0.21, 22.78], [3.09, 3.07, 23.65], [3.02, 0.26, 24.64], [4.6, 3.29, 25.16], [4.27, 5.27, 24.85], [4.58, 1.29, 25.06], [2.83, 3.25, 26.26], [2.02, 6.19, 46.43], [2.56, 2.95, 46.43], [4.49, 2.95, 45.18], [0.09, 6.19, 45.18], [3.04, 6.19, 45.33], [1.55, 2.95, 45.33], [4.08, 0.86, 45.34], [0.51, 1.8, 45.34], [4.08, 5.04, 45.33], [0.51, 4.1, 45.33], [2.43, 2.95, 44.03], [2.16, 6.19, 44.03], [5.08, 2.95, 43.06], [5.56, 6.19, 43.06], [1.58, 6.19, 41.88], [3.01, 2.95, 41.88], [6.04, 2.95, 41.86], [4.6, 6.19, 41.86], [0.98, 4.12, 41.86], [3.61, 5.02, 41.86], [0.98, 1.78, 41.86], [3.61, 0.88, 41.86], [5.54, 6.19, 40.66], [5.1, 2.95, 40.66], [2.07, 6.19, 39.69], [2.52, 2.95, 39.69], [4.58, 2.95, 38.5], [0.01, 6.19, 38.5], [3.03, 6.19, 38.5], [1.56, 2.95, 38.5], [4.03, 0.87, 38.5], [0.56, 1.79, 38.5], [4.03, 5.03, 38.5], [0.56, 4.11, 38.5], [2.52, 2.95, 37.3], [2.07, 6.19, 37.3], [5.1, 2.95, 36.34], [5.54, 6.19, 36.34], [1.55, 6.19, 35.15], [3.04, 2.95, 35.15], [0.0, 2.95, 35.15], [4.58, 6.19, 35.15], [1.0, 4.11, 35.15], [3.59, 5.03, 35.15], [1.0, 1.78, 35.15], [3.59, 0.87, 35.14], [5.54, 6.19, 33.95], [5.1, 2.95, 33.95], [2.07, 6.19, 32.99], [2.52, 2.95, 32.99], [4.59, 2.95, 31.79], [6.04, 6.19, 31.79], [3.04, 6.19, 31.8], [1.56, 2.95, 31.78], [4.02, 0.88, 31.79], [0.58, 1.77, 31.79], [4.03, 5.02, 31.8], [0.57, 4.13, 31.79], [2.53, 2.96, 30.59], [2.07, 6.18, 30.6], [5.14, 2.92, 29.68], [5.49, 6.21, 29.61], [1.51, 6.17, 28.54], [3.1, 2.94, 28.4], [0.03, 2.9, 28.45], [4.6, 6.2, 28.34], [1.0, 4.1, 28.44], [3.61, 5.02, 28.31], [1.08, 1.77, 28.46], [3.52, 0.83, 28.3], [5.63, 6.27, 27.21], [5.08, 2.77, 27.32]], "largest_force_eV_per_A": 0.018}, "run_times": ["structure search with the learned potential PET-MAD and D3 (144 atoms): 419 s on 16 vCPUs (AMD EPYC).", "r²SCAN+rVV10 potentials and edges of a bulk crystal in our DFT code (6 atoms): 3 s on 16 vCPUs (AMD EPYC).", "HSE06 band edges of a bulk crystal in our DFT code (6 atoms): 5 s on 16 vCPUs (Intel Xeon).", "r²SCAN+rVV10 potentials and edges of a bulk crystal in our DFT code (12 atoms): 5 s on 16 vCPUs (AMD EPYC).", "HSE06 band edges of a bulk crystal in our DFT code (12 atoms): 121 s on 16 vCPUs (Intel Xeon).", "r²SCAN+rVV10 relaxation of a slab in our DFT code, 2 runs (72 to 144 atoms): 560 to 1,655 s each on 16 vCPUs (Intel Xeon).", "r²SCAN+rVV10 single point of a slab in our DFT code, 2 runs (72 to 144 atoms): 108 to 576 s each on 16 vCPUs (Intel Xeon).", "r²SCAN+rVV10 relaxation of a slab in our DFT code (72 atoms): 84 s on 16 vCPUs (Intel Xeon).", "r²SCAN+rVV10 single point of a slab in our DFT code (72 atoms): 87 s on 16 vCPUs (Intel Xeon)."]}